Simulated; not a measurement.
{"material": "R-3m Bi₂Te₂S(0001) on P4₂/nmc HfO₂(101)", "family": "junctions of semiconductors and insulators", "design": {"substrate": "HfO2 P4_2/nmc", "film": "Bi2Te2S", "fit": 1}, "method": "One abrupt interface between two stoichiometric slabs in vacuum, at 0 K, with the film strained to the substrate. Indices are on the axes of each space group's standard setting. Each crystal was relaxed beforehand in r²SCAN+rVV10 in VASP. The learned potential PET-MAD ranked its faces and endings, and with D3 chose the arrangement, and but for magnetic metals and some other magnets set the film's thinning and inner displacements and each slab's far face, which DFT holds as they are. r²SCAN+rVV10 in our DFT code (PAW, 480 eV, dipole correction) relaxed up to 6 Å on each side of the interface, and the same atoms of each slab alone, for up to three pairs of endings. The values are those of the pair with the highest work of separation less the cost of its two cuts, which is the potential's less what the bare slabs gain in DFT. Band edges are those of the unstrained bulk crystals in HSE06, plus any spin–orbit shift, lined up by the atoms' potentials in each slab's middle, and followed to the interface along any field there. The spin–orbit shifts of Bi₂Te₂S are HSE06's own, on that build. They're how far the whole zone's edges move, against the mean potential, when the coupling is turned on. The spin–orbit shifts of HfO₂ are from r²SCAN in VASP.", "check_against_measurements": {"summary": "The valence offsets were compared with published measurements on 103 pairs, whatever face was measured, and the conduction offsets on 40, many of them derived from measured gaps. They were 0.91 and 0.93 eV off (root mean square). Half of the valence offsets were within 0.38 eV, but 19 missed by over 1 eV, and the worst by 3.9 eV. Sorted afterwards, those with a face that is said to be made neutral by a partly filled plane, or with a warning of a field, did no better than predicting no change, and those with a gap of over 6 eV were about 1.2 eV off. The work and the dipole are unchecked. About a fifth of the library was added after this comparison: most of its magnets, ordered alloys and semimetals, every crystal of over 24 atoms, and those with Pr, Nd or a noble gas.", "properties": {"valence offset": {"bar": "missed, with a mean error in a change of 0.92 eV, against a bar of 0.35 and 1.76 for predicting no change", "least_change_taken_as_resolved": "0.95 eV"}, "conduction offset": {"bar": "missed, with a mean error in a change of 0.70 eV, against a bar of 0.35 and 1.42 for predicting no change", "least_change_taken_as_resolved": "0.95 eV"}}}, "known_limit": "Our DFT code often warns that a k-mesh, which is shifted off Γ, lacks the crystal's symmetry. For 107 bulk crystals with that warning, the HSE06 gaps were within 0.1 eV of VASP's. Its effect on the slabs is untested.", "warnings": ["Nothing tests how far the two crystals would react in time, or whether this interface could be grown. Other faces, endings or oxygen contents can give very different values."], "caution": "Some of these results are doubtful; see the notes after them.", "substrate": {"formula": "HfO2", "space_group": "P4_2/nmc", "lattice_lengths_A": [3.564, 3.564, 5.152], "face": "(101)", "cells_in_the_ending": 1, "outer_planes_before_relaxing": "O₂, Hf₂ at 0.9 Å, O₂ at 1.6 Å, O₂ at 3.1 Å", "on_the_relaxed_bare_face": "each element's outermost atom lies at a depth of 0.0 Å for O and 0.8 Å for Hf", "hse06_gap_eV": 6.3, "r2scan_rvv10_gap_without_spin_orbit_coupling_eV": 5.16, "spin_orbit_coupling_included": true, "bare_ionisation_energy_eV": 8.32, "bare_electron_affinity_eV": 2.02}, "film": {"formula": "Bi2Te2S", "space_group": "R-3m", "lattice_lengths_A": [4.259, 4.259, 30.581], "face": "(0001)", "cells_in_the_ending": 1, "outer_planes_before_relaxing": "Te, Bi at 1.8 Å", "on_the_relaxed_bare_face": "each element's outermost atom lies at a depth of 0.0 Å for Te, 1.8 Å for Bi and 3.6 Å for S", "note": "The lattice lengths are the unstrained crystal's, and the bare levels the strained film's.", "hse06_gap_eV": 0.14, "r2scan_rvv10_gap_without_spin_orbit_coupling_eV": 0.61, "spin_orbit_coupling_included": true, "bare_ionisation_energy_eV": 5.26, "bare_electron_affinity_eV": 5.12}, "fit": "3 cells of Bi₂Te₂S(0001) on 2 of HfO₂(101), with [1-100] along [010], in 44.7 Å² and 129 atoms; the film is strained by −1.9% and −3.4% in the plane and +3.0% along its normal", "values": {"valence_offset_eV": 2.86, "conduction_offset_eV": -3.31, "work_of_separation_J_per_m2": 0.32, "shortest_distance_across_A": 3.23, "interface_dipole_eV": -0.21, "alignment": "straddling (type I), with the lower conduction edge in Bi₂Te₂S and the higher valence edge in Bi₂Te₂S"}, "standard_errors": {}, "definitions": {"valence_offset_eV": "The film's valence edge less the substrate's.", "conduction_offset_eV": "The film's conduction edge less the substrate's.", "work_of_separation_J_per_m2": "The energy to part the interface into two relaxed slabs, with the film still strained.", "shortest_distance_across_A": "The shortest distance between an atom of the substrate and one of the film.", "interface_dipole_eV": "How far joining raises the film's levels against the substrate's, from where a common vacuum level puts them."}, "search": ["the learned potential PET-MAD, with D3's dispersion, relaxed 32 placings, and has a work of separation of 0.32 J/m² for this one", "HfO₂ ends, before relaxing and in one cell of its face, in O₂, Hf₂ at 0.9 Å, O₂ at 1.6 Å, O₂ at 3.1 Å", "Bi₂Te₂S ends, before relaxing and in one cell of its face, in Te, Bi at 1.8 Å"], "other_endings": [], "bonding": "shortest distance across 3.23 Å (Te–O, the film's atom first); contacts within 1.17 times their covalent radii and 0.7 Å of both atoms' shortest: none", "structure": {"cell_A": [[-7.128, 0.0, 0.0], [-3.564, -6.265, 0.0], [0.0, 0.0, 64.0]], "symbols": "O O Hf Hf O O O O Hf Hf O O O O Hf Hf O O O O Hf Hf O O O O Hf Hf O O O O Hf Hf O O O O Hf Hf O O O O Hf Hf O O O O Hf Hf O O O O Hf Hf O O O O Hf Hf O O O O Hf Hf O O O O Hf Hf O O O O Hf Hf O O Te Bi S Bi Te Te Bi S Bi Te Te Bi S Bi Te Te Bi S Bi Te Te Bi S Bi Te Te Bi S Bi Te Te Bi S Bi Te Te Bi S Bi Te Te Bi S Bi Te", "substrate_atoms": 84, "positions_from_the_learned_potential_A": [[-5.36, -0.58, 6.85], [-7.13, -4.03, 7.05], [-7.12, -1.74, 7.78], [-5.35, -4.96, 7.69], [-5.34, -2.62, 8.37], [-7.13, -6.15, 8.61], [-5.35, -4.76, 9.75], [-7.13, -2.0, 10.02], [-7.13, -5.99, 10.66], [-5.35, -2.88, 10.61], [-5.35, -0.59, 11.24], [-7.13, -4.12, 11.51], [-5.35, -2.7, 12.7], [-7.13, -6.24, 12.98], [-7.13, -3.96, 13.57], [-5.35, -0.83, 13.57], [-5.35, -4.82, 14.16], [-7.13, -2.1, 14.45], [-5.35, -0.67, 15.63], [-7.13, -4.22, 15.91], [-7.13, -1.94, 16.5], [-5.35, -5.07, 16.5], [-5.35, -2.79, 17.09], [-7.13, -0.07, 17.38], [-5.35, -4.91, 18.56], [-7.13, -2.19, 18.84], [-7.13, -6.17, 19.43], [-5.35, -3.04, 19.43], [-5.35, -0.76, 20.02], [-7.13, -4.31, 20.31], [-5.28, -2.88, 21.5], [-7.17, -0.12, 21.78], [-7.2, -4.13, 22.37], [-5.4, -1.0, 22.31], [-5.41, -4.93, 23.05], [-7.12, -2.25, 23.2], [-5.29, -0.93, 24.34], [-7.25, -4.3, 24.69], [-7.16, -2.06, 25.29], [-5.5, -5.15, 25.2], [-5.34, -3.05, 25.91], [-6.77, -0.34, 26.31], [-1.8, -0.58, 6.85], [-3.56, -4.03, 7.05], [-3.55, -1.74, 7.78], [-8.92, -4.96, 7.69], [-1.78, -2.62, 8.37], [-3.57, -6.15, 8.61], [-8.91, -4.76, 9.75], [-3.56, -2.0, 10.02], [-3.56, -5.99, 10.66], [-1.78, -2.88, 10.61], [-1.78, -0.59, 11.24], [-3.56, -4.12, 11.51], [-1.78, -2.7, 12.7], [-3.56, -6.24, 12.98], [-3.56, -3.96, 13.57], [-1.78, -0.83, 13.57], [-8.91, -4.82, 14.16], [-3.56, -2.1, 14.45], [-1.78, -0.67, 15.63], [-3.56, -4.22, 15.91], [-3.56, -1.94, 16.5], [-8.91, -5.07, 16.5], [-1.78, -2.79, 17.09], [-3.56, -0.07, 17.38], [-8.91, -4.91, 18.56], [-3.56, -2.19, 18.84], [-3.56, -6.17, 19.43], [-1.78, -3.04, 19.43], [-1.78, -0.76, 20.02], [-3.56, -4.31, 20.31], [-1.78, -2.9, 21.49], [-3.57, -0.17, 21.8], [-3.59, -4.14, 22.39], [-1.79, -1.04, 22.38], [-8.94, -5.04, 22.97], [-3.41, -2.3, 23.32], [-1.61, -0.78, 24.43], [-3.56, -4.47, 24.74], [-3.55, -2.1, 25.34], [-8.97, -5.43, 25.28], [-1.8, -2.83, 26.05], [-3.53, -0.15, 26.09], [-2.73, -2.17, 57.15], [-3.9, -4.25, 55.32], [-5.07, -2.17, 53.53], [-2.68, -2.17, 51.76], [-3.85, -4.25, 49.93], [-5.08, -2.17, 46.66], [-6.25, -4.26, 44.83], [-3.87, -4.26, 43.05], [-5.05, -2.17, 41.27], [-6.23, -4.25, 39.44], [-3.89, -4.26, 36.16], [-5.07, -2.17, 34.33], [-6.23, -4.22, 32.55], [-3.85, -4.26, 30.76], [-4.99, -2.14, 28.98], [-6.29, -0.08, 57.15], [-7.46, -2.17, 55.32], [-1.51, -0.08, 53.53], [-6.24, -0.08, 51.76], [-7.42, -2.17, 49.93], [-1.51, -0.08, 46.66], [-2.69, -2.17, 44.83], [-7.44, -2.17, 43.05], [-1.49, -0.08, 41.27], [-2.66, -2.17, 39.44], [-7.45, -2.17, 36.16], [-1.5, -0.08, 34.33], [-2.65, -2.19, 32.57], [-7.41, -2.15, 30.75], [-1.49, -0.05, 28.93], [-6.29, -4.26, 57.15], [-3.9, -0.08, 55.32], [-8.64, -4.26, 53.53], [-6.24, -4.25, 51.76], [-3.85, -0.08, 49.93], [-8.64, -4.26, 46.66], [-6.25, -0.08, 44.83], [-3.87, -0.08, 43.05], [-8.62, -4.25, 41.27], [-6.23, -0.08, 39.44], [-3.89, -0.08, 36.16], [-8.63, -4.26, 34.33], [-6.27, -0.11, 32.57], [-3.83, -0.07, 30.78], [-8.58, -4.3, 28.95]], "relaxed_positions_A": [[-5.36, -0.58, 6.85], [-7.13, -4.03, 7.05], [-7.12, -1.74, 7.78], [-5.35, -4.96, 7.69], [-5.34, -2.62, 8.37], [-7.13, -6.15, 8.61], [-5.35, -4.76, 9.75], [-7.13, -2.0, 10.02], [-7.13, -5.99, 10.66], [-5.35, -2.88, 10.61], [-5.35, -0.59, 11.24], [-7.13, -4.12, 11.51], [-5.35, -2.7, 12.7], [-7.13, -6.24, 12.98], [-7.13, -3.96, 13.57], [-5.35, -0.83, 13.57], [-5.35, -4.82, 14.16], [-7.13, -2.1, 14.45], [-5.35, -0.67, 15.63], [-7.13, -4.22, 15.91], [-7.13, -1.94, 16.5], [-5.35, -5.07, 16.5], [-5.35, -2.79, 17.09], [-7.13, -0.07, 17.38], [-5.35, -4.91, 18.56], [-7.13, -2.19, 18.84], [-7.13, -6.17, 19.43], [-5.35, -3.04, 19.43], [-5.35, -0.76, 20.02], [-7.13, -4.31, 20.31], [-5.3, -2.88, 21.5], [-7.15, -0.13, 21.77], [-7.18, -4.12, 22.38], [-5.37, -1.0, 22.33], [-5.4, -4.97, 23.01], [-7.12, -2.25, 23.21], [-5.31, -0.89, 24.36], [-7.21, -4.33, 24.64], [-7.14, -2.05, 25.29], [-5.48, -5.17, 25.2], [-5.34, -3.05, 25.88], [-6.86, -0.27, 26.25], [-1.8, -0.58, 6.85], [-3.56, -4.03, 7.05], [-3.55, -1.74, 7.78], [-8.92, -4.96, 7.69], [-1.78, -2.62, 8.37], [-3.57, -6.15, 8.61], [-8.91, -4.76, 9.75], [-3.56, -2.0, 10.02], [-3.56, -5.99, 10.66], [-1.78, -2.88, 10.61], [-1.78, -0.59, 11.24], [-3.56, -4.12, 11.51], [-1.78, -2.7, 12.7], [-3.56, -6.24, 12.98], [-3.56, -3.96, 13.57], [-1.78, -0.83, 13.57], [-8.91, -4.82, 14.16], [-3.56, -2.1, 14.45], [-1.78, -0.67, 15.63], [-3.56, -4.22, 15.91], [-3.56, -1.94, 16.5], [-8.91, -5.07, 16.5], [-1.78, -2.79, 17.09], [-3.56, -0.07, 17.38], [-8.91, -4.91, 18.56], [-3.56, -2.19, 18.84], [-3.56, -6.17, 19.43], [-1.78, -3.04, 19.43], [-1.78, -0.76, 20.02], [-3.56, -4.31, 20.31], [-1.78, -2.89, 21.49], [-3.56, -0.17, 21.77], [-3.58, -4.14, 22.4], [-1.79, -1.03, 22.38], [-8.93, -5.03, 22.95], [-3.47, -2.28, 23.29], [-1.67, -0.81, 24.43], [-3.58, -4.46, 24.66], [-3.55, -2.06, 25.32], [-8.97, -5.36, 25.29], [-1.8, -2.93, 25.97], [-3.53, -0.15, 26.1], [-2.69, -2.15, 57.19], [-3.87, -4.24, 55.36], [-5.04, -2.15, 53.58], [-2.64, -2.15, 51.8], [-3.82, -4.24, 49.97], [-5.04, -2.15, 46.7], [-6.22, -4.24, 44.87], [-3.84, -4.24, 43.09], [-5.02, -2.15, 41.31], [-6.2, -4.24, 39.48], [-3.86, -4.24, 36.2], [-5.03, -2.15, 34.37], [-6.2, -4.21, 32.58], [-3.82, -4.24, 30.8], [-4.97, -2.13, 29.0], [-6.26, -0.06, 57.19], [-7.43, -2.15, 55.36], [-1.48, -0.06, 53.58], [-6.21, -0.06, 51.8], [-7.38, -2.15, 49.97], [-1.48, -0.07, 46.7], [-2.66, -2.15, 44.87], [-7.4, -2.15, 43.09], [-1.45, -0.06, 41.31], [-2.63, -2.15, 39.48], [-7.42, -2.15, 36.2], [-1.47, -0.06, 34.37], [-2.62, -2.17, 32.6], [-7.38, -2.14, 30.8], [-1.45, -0.04, 28.98], [-6.26, -4.24, 57.19], [-3.87, -0.06, 55.36], [-8.6, -4.24, 53.58], [-6.21, -4.24, 51.8], [-3.82, -0.06, 49.97], [-8.61, -4.24, 46.7], [-6.22, -0.06, 44.87], [-3.84, -0.06, 43.09], [-8.58, -4.24, 41.31], [-6.2, -0.06, 39.48], [-3.86, -0.07, 36.2], [-8.6, -4.24, 34.37], [-6.24, -0.09, 32.59], [-3.81, -0.06, 30.81], [-8.55, -4.28, 28.97]], "largest_force_eV_per_A": 0.057}, "notes_on_the_results": {"warnings": ["Spin–orbit coupling may close or invert Bi₂Te₂S's gap, so its edges may be out by a few tenths of an eV.", "The comparison with measurements had no search of the whole zone, and took every spin–orbit shift from r²SCAN, so it doesn't test how the edges of Bi₂Te₂S are found here."]}, "run_times": ["structure search with the learned potential PET-MAD and D3 (129 atoms): 361 s on 16 vCPUs (AMD EPYC).", "r²SCAN+rVV10 potentials and edges of a bulk crystal in our DFT code, 2 runs (5 to 6 atoms): 4 to 14 s each on 16 vCPUs (AMD EPYC).", "HSE06 band edges of a bulk crystal in our DFT code, 2 runs (5 to 6 atoms): 7 to 16 s each on 16 vCPUs (AMD EPYC).", "r²SCAN+rVV10 relaxation of a slab in our DFT code, 3 runs (45 to 129 atoms): 87 to 1,634 s each on 16 vCPUs (AMD EPYC, Intel Xeon).", "r²SCAN+rVV10 single point of a slab in our DFT code, 3 runs (45 to 129 atoms): 46 to 258 s each on 16 vCPUs (AMD EPYC, Intel Xeon).", "HSE06 band edges of HfO₂, at listed points and over the zone, in our DFT code (6 atoms): 7 s on 16 vCPUs (AMD EPYC).", "HSE06 band edges of Bi₂Te₂S, at listed points and over the zone, in our DFT code (5 atoms): 21 s on 16 vCPUs (Intel Xeon).", "HSE06 band edges of Bi₂Te₂S over the zone, without and with spin–orbit coupling, each started from r²SCAN, in our DFT code (5 atoms): 418 s on 16 vCPUs (Intel Xeon)."]}